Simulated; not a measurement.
{"material": "Pm-3m LaSn₃(111) on Fm-3m CeO₂(111)", "family": "metals on semiconductors and insulators", "design": {"substrate": "CeO2", "film": "LaSn3", "fit": 1}, "method": "One abrupt interface between two stoichiometric slabs in vacuum, at 0 K, with the film strained to the substrate. Indices are on the axes of each space group's standard setting. Each crystal was relaxed beforehand in r²SCAN+rVV10 in VASP. The learned potential PET-MAD ranked its faces and endings, and with D3 chose the arrangement, and but for magnetic metals and some other magnets set the film's thinning and inner displacements and each slab's far face, which DFT holds as they are. r²SCAN+rVV10 in our DFT code (PAW, 480 eV, dipole correction) relaxed up to 6 Å on each side of the interface, and the same atoms of each slab alone, for up to three pairs of endings. The values are those of the pair with the highest work of separation less the cost of its two cuts, which is the potential's less what the bare slabs gain in DFT. Band edges are those of the unstrained bulk crystals in HSE06, plus any spin–orbit shift from r²SCAN in VASP, lined up by the atoms' potentials in each slab's middle, and followed to the interface along any field there.", "check_against_measurements": {"summary": "The barriers were compared with published measurements on 249 pairs, whatever face was measured and with a pair's two barriers related by its measured gap, and were 0.45 eV off for electrons and 0.53 for holes (root mean square), with the largest misses on wide gaps. Their differences between two substrates under one metal beat predicting none, though for electrons only narrowly without the gaps of over 5 eV, but those between two metals on one substrate didn't: they were 0.44 eV off against 0.38, though 70% of those measured at 0.2 eV or more had the right sign. The works were compared with those of 62 pairs, mostly from liquid drops on ceramics or glass and then raised by 28% (the median by which the solid metals' calculated surface energies exceed their liquids' measured surface tensions), and were 0.76 J/m² too high on average, most of all on nitrides, SiC and diamond, and their differences were worse than predicting none (1.04 against 0.54 J/m²). The dipole is unchecked. Where two metals' barriers were calculated to differ by 0.65 eV or more, the measured difference was typically a third of that, so a ranking of metals is the calculation's, and may not hold in real contacts. The 25 electron barriers that were calculated at 0.6 eV or less, with 1.5 eV or more for holes, were 0.5 eV too low on average. About a fifth of the library was added after this comparison: most of its magnets, ordered alloys and semimetals, every crystal of over 24 atoms, and those with Pr, Nd or a noble gas. Eleven electron barriers with those metals, seven of them Cr's, were then 0.77 eV off, or 0.43 without Cr on BN, which was 2.2 eV too low. Three more were stopped unfinished.", "properties": {"electron barrier": {"bar": "missed, with an error in a change of substrate of 0.63 eV, against a bar of 0.40 and 1.31 for predicting no change", "least_change_taken_as_resolved": "0.65 eV"}, "hole barrier": {"bar": "missed, with an error in a change of substrate of 0.80 eV, against a bar of 0.40 and 1.71 for predicting no change", "least_change_taken_as_resolved": "0.8 eV"}}, "failed": {"a barrier's change between two metals on one substrate": "an error of 0.44 eV, against a bar of 0.40 and 0.38 for predicting no change", "work of separation": "an error in a change of 1.04 J/m², against a bar of 0.45 and 0.54 for predicting no change"}}, "known_limit": "Against measurements of liquid metals on crystals with a gap, this method's works of separation did worse than predicting no change. They are those of ideal, clean faces, and can be many times the measured ones, above all on diamond, SiC and nitrides.", "warnings": ["Nothing tests how far the two crystals would react in time, or whether this interface could be grown. Other faces, endings or oxygen contents can give very different values."], "caution": "Some of these results are doubtful; see the notes after them.", "substrate": {"formula": "CeO2", "space_group": "Fm-3m", "lattice_lengths_A": [5.422, 5.422, 5.422], "face": "(111)", "cells_in_the_ending": 1, "outer_planes_before_relaxing": "O, Ce at 0.8 Å, O at 1.6 Å", "on_the_relaxed_bare_face": "each element's outermost atom lies at a depth of 0.0 Å for O and 0.8 Å for Ce", "hse06_gap_eV": 3.48, "r2scan_rvv10_gap_without_spin_orbit_coupling_eV": 2.23, "spin_orbit_coupling_included": true, "bare_ionisation_energy_eV": 7.22, "bare_electron_affinity_eV": 3.74}, "film": {"formula": "LaSn3", "space_group": "Pm-3m", "lattice_lengths_A": [4.781, 4.781, 4.781], "face": "(111)", "cells_in_the_ending": 1, "outer_planes_before_relaxing": "LaSn₃, LaSn₃ at 2.8 Å", "on_the_relaxed_bare_face": "each element's outermost atom lies at a depth of 0.0 Å for Sn and 0.2 Å for La", "note": "The lattice lengths are the unstrained crystal's, and the bare levels the strained film's.", "bare_work_function_eV": 3.8}, "fit": "1 cell of LaSn₃(111) on 3 of CeO₂(111), with [1-10] along [1-21], in 38.2 Å² and 74 atoms; the film is strained by −1.8% and −1.8% in the plane and +1.6% along its normal", "values": {"electron_barrier_eV": 0.75, "hole_barrier_eV": 2.73, "work_of_separation_J_per_m2": 1.17, "shortest_distance_across_A": 2.16, "interface_dipole_eV": -0.69}, "standard_errors": {"electron_barrier_eV": 0.2, "hole_barrier_eV": 0.2, "interface_dipole_eV": 0.2}, "definitions": {"electron_barrier_eV": "The substrate's conduction edge less the Fermi level.", "hole_barrier_eV": "The Fermi level less the substrate's valence edge.", "work_of_separation_J_per_m2": "The energy to part the interface into two relaxed slabs, with the film still strained.", "shortest_distance_across_A": "The shortest distance between an atom of the substrate and one of the film.", "interface_dipole_eV": "How far joining raises the film's levels against the substrate's, from where a common vacuum level puts them.", "standard_errors": "Rough allowances for tied endings, a field in a slab, charge in r²SCAN's bands or a semimetal's gap on the k-mesh. They aren't statistical, and leave out the method's own error."}, "search": ["the learned potential PET-MAD, with D3's dispersion, relaxed 32 placings, and has a work of separation of 1.45 J/m² for this one", "CeO₂ ends, before relaxing and in one cell of its face, in O, Ce at 0.8 Å, O at 1.6 Å", "LaSn₃ ends, before relaxing and in one cell of its face, in LaSn₃, LaSn₃ at 2.8 Å"], "other_endings": [], "bonding": "shortest distance across 2.16 Å (Sn–O, the film's atom first); contacts within 1.17 times their covalent radii and 0.7 Å of both atoms' shortest: Sn–O 5.2 per nm² at 2.16–2.20 Å, La–O 2.6 per nm² at 2.27 Å, Sn–Ce 2.6 per nm² at 3.81 Å", "structure": {"cell_A": [[0.0, 6.641, 0.0], [-5.751, -3.32, 0.0], [0.0, 0.0, 44.8]], "symbols": "O Ce O O Ce O O Ce O O Ce O O Ce O O Ce O O Ce O O Ce O O Ce O O Ce O O Ce O O Ce O O Ce O O Ce O O Ce O O Ce O O Ce O O Ce O La Sn Sn Sn La Sn Sn Sn La Sn Sn Sn La Sn Sn Sn La Sn Sn Sn", "substrate_atoms": 54, "positions_from_the_learned_potential_A": [[-3.83, 0.0, 6.95], [-1.92, 1.11, 7.7], [-3.83, 2.21, 8.5], [-1.92, 1.11, 10.02], [-3.84, 2.22, 10.82], [-3.83, -0.0, 11.59], [-3.83, 2.21, 13.16], [-3.83, 0.0, 13.94], [-1.92, 1.11, 14.72], [-3.83, 0.0, 16.29], [-1.92, 1.11, 17.07], [-3.83, 2.21, 17.85], [-1.92, 1.11, 19.44], [-3.85, 2.22, 20.17], [-3.82, 0.0, 21.04], [-3.9, 2.23, 22.61], [-3.84, 0.0, 23.27], [-1.95, 1.15, 24.19], [-5.75, 3.32, 6.95], [-3.83, 4.43, 7.7], [-5.75, -1.11, 8.5], [-3.83, -2.21, 10.02], [-0.0, 2.22, 10.82], [-5.75, 3.32, 11.59], [0.0, 2.21, 13.16], [-0.0, 0.0, 13.94], [-3.83, 4.43, 14.72], [-0.0, 0.0, 16.29], [-3.83, -2.21, 17.07], [0.0, 2.21, 17.85], [-3.83, 4.43, 19.45], [-0.0, 2.2, 20.17], [-0.01, 0.01, 21.04], [-5.73, -1.12, 22.59], [-0.01, 0.0, 23.36], [-3.78, 4.45, 24.29], [-1.91, 3.32, 6.95], [-5.75, 1.11, 7.7], [-1.92, 5.54, 8.5], [-5.75, 1.11, 10.02], [-1.92, -1.1, 10.82], [-1.92, 3.32, 11.59], [-1.92, 5.53, 13.16], [-1.92, 3.32, 13.94], [-5.75, 1.11, 14.72], [-1.92, 3.32, 16.29], [0.0, 4.43, 17.07], [-1.92, 5.53, 17.85], [-0.0, 4.42, 19.45], [-1.9, -1.1, 20.17], [-1.93, 3.31, 21.04], [-1.87, 5.53, 22.61], [-1.92, 3.32, 23.26], [-0.01, 4.3, 24.42], [-3.65, 3.82, 37.65], [-0.83, 5.59, 37.84], [-0.82, 2.08, 37.84], [-3.53, 0.5, 37.85], [-5.56, 0.5, 34.95], [-2.66, 2.11, 35.06], [-2.65, -1.09, 35.07], [-5.64, -2.82, 35.07], [-1.73, 0.5, 32.27], [-4.6, -1.16, 32.27], [-4.6, 2.16, 32.27], [-1.73, 3.82, 32.27], [-3.62, 3.81, 29.6], [-0.81, 5.5, 29.52], [-0.75, 2.17, 29.52], [-3.67, 0.49, 29.41], [-5.75, 0.57, 26.67], [-2.59, 1.49, 26.27], [-3.16, -1.68, 26.3], [-0.01, 0.49, 27.06]], "relaxed_positions_A": [[-3.83, 0.0, 6.95], [-1.92, 1.11, 7.7], [-3.83, 2.21, 8.5], [-1.92, 1.11, 10.02], [-3.84, 2.22, 10.82], [-3.83, -0.0, 11.59], [-3.83, 2.21, 13.16], [-3.83, 0.0, 13.94], [-1.92, 1.11, 14.72], [-3.83, 0.0, 16.29], [-1.92, 1.11, 17.07], [-3.83, 2.21, 17.85], [-1.92, 1.11, 19.44], [-3.84, 2.22, 20.18], [-3.82, -0.0, 21.04], [-3.89, 2.22, 22.62], [-3.83, 0.0, 23.27], [-1.95, 1.15, 24.2], [-5.75, 3.32, 6.95], [-3.83, 4.43, 7.7], [-5.75, -1.11, 8.5], [-3.83, -2.21, 10.02], [-0.0, 2.22, 10.82], [-5.75, 3.32, 11.59], [0.0, 2.21, 13.16], [0.0, 0.0, 13.94], [-3.83, 4.43, 14.72], [0.0, 0.0, 16.29], [-3.83, -2.21, 17.07], [0.0, 2.21, 17.85], [-3.83, 4.43, 19.44], [0.0, 2.2, 20.18], [-0.0, 0.01, 21.05], [-5.74, -1.12, 22.6], [-0.0, 0.01, 23.34], [-3.79, 4.45, 24.27], [-1.91, 3.32, 6.95], [-5.75, 1.11, 7.7], [-1.92, 5.54, 8.5], [-5.75, 1.11, 10.02], [-1.92, -1.1, 10.82], [-1.92, 3.32, 11.59], [-1.92, 5.53, 13.16], [-1.92, 3.32, 13.94], [-5.75, 1.11, 14.72], [-1.92, 3.32, 16.29], [0.0, 4.43, 17.07], [-1.92, 5.53, 17.85], [0.0, 4.43, 19.45], [-1.91, -1.1, 20.19], [-1.93, 3.31, 21.04], [-1.87, 5.53, 22.63], [-1.92, 3.32, 23.27], [-0.0, 4.28, 24.46], [-3.63, 3.87, 37.81], [-0.81, 5.64, 38.0], [-0.8, 2.13, 38.01], [-3.51, 0.55, 38.01], [-5.54, 0.55, 35.11], [-2.64, 2.16, 35.22], [-2.63, -1.05, 35.23], [-5.61, -2.77, 35.23], [-1.71, 0.55, 32.43], [-4.58, -1.11, 32.43], [-4.58, 2.21, 32.43], [-1.71, 3.87, 32.43], [-3.64, 3.85, 29.75], [-0.76, 5.46, 29.68], [-0.79, 2.15, 29.61], [-3.67, 0.52, 29.55], [-5.74, 0.6, 26.7], [-2.57, 1.49, 26.28], [-3.2, -1.72, 26.3], [-0.04, 0.48, 27.12]], "largest_force_eV_per_A": 0.052}, "notes_on_the_results": {"warnings": ["The Fermi level has reached r²SCAN's own conduction band, whose carriers hold it back, so the barriers are less sure. The edges are read just behind the relaxed atoms."]}, "run_times": ["structure search with the learned potential PET-MAD and D3 (74 atoms): 140 s on 16 vCPUs (Intel Xeon).", "r²SCAN+rVV10 potentials and edges of a bulk crystal in our DFT code (3 atoms): 14 s on 16 vCPUs (AMD EPYC).", "HSE06 band edges of a bulk crystal in our DFT code (3 atoms): 74 s on 16 vCPUs (AMD EPYC).", "r²SCAN+rVV10 relaxation of a slab in our DFT code, 2 runs (54 to 74 atoms): 330 to 3,020 s each on 16 vCPUs (AMD EPYC, Intel Xeon).", "r²SCAN+rVV10 single point of a slab in our DFT code, 2 runs (54 to 74 atoms): 281 to 1,879 s each on 16 vCPUs (AMD EPYC, Intel Xeon).", "r²SCAN+rVV10 relaxation of a slab in our DFT code (20 atoms): 57 s on 16 vCPUs (Intel Xeon).", "r²SCAN+rVV10 single point of a slab in our DFT code (20 atoms): 23 s on 16 vCPUs (AMD EPYC)."]}